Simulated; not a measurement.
{"subject": "Diffusion of C along the Σ3 (111)[1-10] symmetric tilt boundary of Mo (bcc)", "series": ["Solutes and the host's own atoms diffusing along the Σ3 (111)[1-10] symmetric tilt boundary of Mo (bcc), in which the moving element changes", "Diffusion of C along grain boundaries of Mo (bcc), in which the boundary changes", "Diffusion of C along the Σ3 (111)[1-10] symmetric tilt boundary of metals, in which the host changes"], "method": "Plane-wave PAW r²SCAN in our DFT code, at a cutoff of 450 eV, with no spin–orbit coupling, zero-point energy, tunnelling or entropy. The periodic cell has 120 sites and one defect, 8.9 Å from its images. Its size is fixed, as are the atoms at its second boundary, 13.9 Å away. The perfect crystal's cell has 128 sites, and meshes that are about as dense. A learned potential proposed the defect's forms and the hops between them, some of several atoms at once, within about 4.5 Å of the boundary. An optimiser of ours then relaxed on r²SCAN's forces the forms that might be lowest, and the forms and saddles of the lowest routes, aiming at 0.03 eV/Å, on 6 k-points and with a Gaussian smearing of 0.25 eV. Those runs had no spin. Hops in which atoms pass from site to site in a ring round the cell were left out. Each relaxed hop was traced from end to end, in steps that move no atom by more than about 1 Å, so a short one may have no points but its ends and its top. No frequencies were calculated. Each energy is a single point on 30 k-points, with a search for lower electronic states, extrapolated from a smearing of 0.15 eV. There the program solves a few k-points and interpolates to the rest, and the search's trials take a coarser mesh. The other methods are such single points on r²SCAN's deciding structures, on 30 k-points, scaled to their own volume of Mo: PBEsol (390 eV, lengths × 0.9932) and RPBE (390 eV, lengths × 1.008). Lengths, charges and moments are r²SCAN's. A route is a chain of hops that carries C on without end, at least partly along the named direction, and its migration barrier is its highest point over that defect's lowest form. Each activation energy counts from the lowest state in its own cell, so where the boundary binds the mover it can have a higher one than the crystal and still carry more. An activation energy adds the cost of forming that defect from the lowest state of C in the same cell, with the host's atoms taken from or given to the perfect crystal. C was made to travel only as an interstitial.", "known_errors": "In random cases without a gap, a second search, twice as hard and on another potential, changed the easiest direction's value by 0.03 eV on average (2% of the mean value), and by over 0.1 eV in 4 of 32, and the other direction's by 0.02 eV on average (1% of the mean value), and by over 0.1 eV in 3 of 32. In tests, mostly of metals' grain boundaries, a new search in a cell of about twice the area changed the easiest direction's value by 0.15 eV on average (8% of the mean value), and by over 0.1 eV in 7 of 12, and the other direction's by 0.13 eV on average (6% of the mean value), and by over 0.1 eV in 3 of 11. One ordered boundary or interface at 0 K isn't a real one, which is more disordered and has many routes.", "lab_check": "This sort missed its lab check, of activation energies in metals. Differences between guests in one metal were off by 0.41 eV, or 148% of their measured size. Differences between metals' self-diffusion were off by 0.50 eV, or 54% of their measured size. Most guests' measurements are of the triple product, which includes segregation, and were compared with the route's top over the guest in the perfect crystal. The median of three of our higher-energy boundaries stood for a polycrystal. Each was taken in its easiest direction, though a real polycrystal needs the harder ones too.", "clean_boundary": {"method": "r²SCAN", "crystal": "bcc", "sigma": 3, "disorientation_deg": 60.0, "energy_J_m2": 2.026, "excess_volume_A": 0.26, "work_of_separation_J_m2": 4.41, "roomiest_hole_radius_A": 2.1, "roomiest_hole_radius_in_the_bulk_A": 1.76, "repeat_in_coincidence_cells": 1, "found_by": "A search of 2,861 trials on interatomic potentials, ranked by the learned PET-MAD, varied the grains' slide, the boundary's number of atoms and its repeat, at the crystal's composition. r²SCAN relaxed the lowest candidates, and this is the lowest of those that ended soundly, or the simplest that ties with it. Another form lies within 3% of its energy."}, "in_the_perfect_crystal": [{"defect": "C on a site", "searched": {"PET-MAD": {"starts": 5, "forms": 1}, "r²SCAN": {"forms": 1}}, "forms": [{"form": "A", "C": {"neighbours_A": {"Mo": [2.12, 2.12, 2.12, 2.12, 2.12]}, "next_atom_beyond_those_A": 3.42, "Voronoi_volume_A3": 13.0, "from_the_nearest_Mo_site_A": 1.31, "Bader_charge_e": -1.35}, "over_the_lowest_form_eV": {"r²SCAN": 0.0}}], "lowest_form_over_the_lowest_state_of_C_here_eV": {"r²SCAN": 1.39, "PBEsol": 1.29, "RPBE": 1.24}}, {"defect": "C as an interstitial", "searched": {"PET-MAD": {"starts": 18, "forms": 1, "paths": 9}, "r²SCAN": {"forms": 1, "paths": 1}}, "forms": [{"form": "A", "C": {"neighbours_A": {"Mo": [1.94, 1.94, 2.18, 2.18, 2.18, 2.18]}, "next_atom_beyond_those_A": 3.54, "Voronoi_volume_A3": 9.2, "Bader_charge_e": -1.55}, "over_the_lowest_form_eV": {"r²SCAN": 0.0}}], "lowest_form_over_the_lowest_state_of_C_here_eV": {"r²SCAN": 0.0, "PBEsol": 0.0, "RPBE": 0.0}, "main_hops": [{"hop": 1, "between_forms": ["A", "A"], "atoms_that_move_A": [["C", 1.58]], "C_at_the_top": {"neighbours_A": {"Mo": [1.98, 1.99, 1.99, 1.99]}, "next_atom_beyond_those_A": 2.82, "Voronoi_volume_A3": 10.2, "Bader_charge_e": -1.39}, "top_over_its_two_ends_eV": {"r²SCAN": [1.32, 1.32]}, "top_over_the_lowest_form_eV": {"r²SCAN": 1.32}}], "lowest_route_in_any_direction": {"hops_in_a_repeat": 2, "repeat_A": 3.15, "highest_hop": 1, "migration_barrier_eV": {"r²SCAN": 1.32, "PBEsol": 1.33, "RPBE": 1.24}}}], "at_the_boundary": [{"defect": "C on a site", "searched": {"PET-MAD": {"starts": 25, "forms": 10}, "r²SCAN": {"forms": 2}}, "forms": [{"form": "A", "C": {"height_A": 1.44, "neighbours_A": {"Mo": [2.07, 2.09, 2.2, 2.22, 2.23, 2.32]}, "next_atom_beyond_those_A": 3.4, "Voronoi_volume_A3": 11.1, "from_the_nearest_Mo_site_A": 0.92, "Bader_charge_e": -1.48}, "over_the_lowest_form_eV": {"r²SCAN": 0.0}}], "lowest_form_over_the_lowest_state_of_C_here_eV": {"r²SCAN": 1.28, "PBEsol": 1.17, "RPBE": 1.18}}, {"defect": "C as an interstitial", "searched": {"PET-MAD": {"starts": 121, "forms": 34, "paths": 360}, "r²SCAN": {"forms": 7, "paths": 8, "further_tops_looked_at": 6}}, "forms": [{"form": "A", "C": {"height_A": 0.0, "neighbours_A": {"Mo": [2.11, 2.13, 2.13, 2.15, 2.15, 2.17]}, "next_atom_beyond_those_A": 3.38, "Voronoi_volume_A3": 10.4, "Bader_charge_e": -1.49}, "over_the_lowest_form_eV": {"r²SCAN": 0.0}}, {"form": "B", "C": {"height_A": 0.01, "neighbours_A": {"Mo": [2.11, 2.13, 2.13, 2.15, 2.15, 2.17]}, "next_atom_beyond_those_A": 3.38, "Voronoi_volume_A3": 10.4, "Bader_charge_e": -1.49}, "over_the_lowest_form_eV": {"r²SCAN": 0.0}}, {"form": "C", "C": {"height_A": 0.01, "neighbours_A": {"Mo": [2.12, 2.12, 2.15, 2.15, 2.15, 2.15]}, "next_atom_beyond_those_A": 3.39, "Voronoi_volume_A3": 10.4, "Bader_charge_e": -1.49}, "over_the_lowest_form_eV": {"r²SCAN": 0.0}}, {"form": "D", "C": {"height_A": 0.98, "neighbours_A": {"Mo": [1.95, 1.99, 2.14, 2.14, 2.22]}, "next_atom_beyond_those_A": 3.11, "Voronoi_volume_A3": 11.2, "Bader_charge_e": -1.39}, "over_the_lowest_form_eV": {"r²SCAN": 1.38}}, {"form": "E", "C": {"height_A": 0.98, "neighbours_A": {"Mo": [1.95, 1.99, 2.14, 2.15, 2.23]}, "next_atom_beyond_those_A": 3.06, "Voronoi_volume_A3": 11.3, "Bader_charge_e": -1.39}, "over_the_lowest_form_eV": {"r²SCAN": 1.4}}, {"form": "F", "C": {"height_A": 0.93, "neighbours_A": {"Mo": [1.95, 1.99, 2.15, 2.18, 2.27]}, "next_atom_beyond_those_A": 2.91, "Voronoi_volume_A3": 11.3, "Bader_charge_e": -1.39}, "over_the_lowest_form_eV": {"r²SCAN": 1.5}}, {"form": "G", "C": {"height_A": 0.93, "neighbours_A": {"Mo": [1.94, 1.98, 2.15, 2.18, 2.26]}, "next_atom_beyond_those_A": 2.92, "Voronoi_volume_A3": 11.3, "Bader_charge_e": -1.39}, "over_the_lowest_form_eV": {"r²SCAN": 1.54}}], "lowest_form_over_the_lowest_state_of_C_here_eV": {"r²SCAN": 0.0, "PBEsol": 0.0, "RPBE": 0.0}, "main_hops": [{"hop": 1, "between_forms": ["C", "A"], "atoms_that_move_A": [["C", 1.68]], "C_at_the_top": {"height_A": 0.01, "neighbours_A": {"Mo": [2.04, 2.04, 2.16]}, "next_atom_beyond_those_A": 2.66, "Voronoi_volume_A3": 11.5, "Bader_charge_e": -1.29}, "top_over_its_two_ends_eV": {"r²SCAN": [0.87, 0.87]}, "top_over_the_lowest_form_eV": {"r²SCAN": 0.87}}, {"hop": 2, "between_forms": ["C", "B"], "atoms_that_move_A": [["C", 1.68]], "C_at_the_top": {"height_A": 0.0, "neighbours_A": {"Mo": [2.03, 2.04, 2.16]}, "next_atom_beyond_those_A": 2.67, "Voronoi_volume_A3": 11.5, "Bader_charge_e": -1.29}, "top_over_its_two_ends_eV": {"r²SCAN": [0.87, 0.87]}, "top_over_the_lowest_form_eV": {"r²SCAN": 0.87}}, {"hop": 3, "between_forms": ["C", "E"], "atoms_that_move_A": [["C", 1.45]], "C_at_the_top": {"height_A": 0.58, "neighbours_A": {"Mo": [1.97, 2.04, 2.19, 2.32]}, "next_atom_beyond_those_A": 2.56, "Voronoi_volume_A3": 11.5, "Bader_charge_e": -1.36}, "top_over_its_two_ends_eV": {"r²SCAN": [1.46, 0.06]}, "top_over_the_lowest_form_eV": {"r²SCAN": 1.46}}, {"hop": 4, "between_forms": ["C", "D"], "atoms_that_move_A": [["C", 1.48]], "C_at_the_top": {"height_A": 0.56, "neighbours_A": {"Mo": [1.97, 2.03, 2.2, 2.32]}, "next_atom_beyond_those_A": 2.6, "Voronoi_volume_A3": 11.6, "Bader_charge_e": -1.35}, "top_over_its_two_ends_eV": {"r²SCAN": [1.47, 0.09]}, "top_over_the_lowest_form_eV": {"r²SCAN": 1.47}}, {"hop": 5, "between_forms": ["F", "B"], "atoms_that_move_A": [["C", 1.39]], "C_at_the_top": {"height_A": 0.6, "neighbours_A": {"Mo": [1.97, 2.03, 2.19, 2.31]}, "next_atom_beyond_those_A": 2.52, "Voronoi_volume_A3": 11.5, "Bader_charge_e": -1.37}, "top_over_its_two_ends_eV": {"r²SCAN": [0.01, 1.51]}, "top_over_the_lowest_form_eV": {"r²SCAN": 1.51}}, {"hop": 6, "between_forms": ["G", "A"], "atoms_that_move_A": [["C", 1.41]], "C_at_the_top": {"height_A": 0.6, "neighbours_A": {"Mo": [1.96, 2.03, 2.18, 2.31]}, "next_atom_beyond_those_A": 2.52, "Voronoi_volume_A3": 11.5, "Bader_charge_e": -1.36}, "top_over_its_two_ends_eV": {"r²SCAN": [0.02, 1.56]}, "top_over_the_lowest_form_eV": {"r²SCAN": 1.56}}, {"hop": 7, "between_forms": ["E", "F"], "atoms_that_move_A": [["C", 2.14]], "C_at_the_top": {"height_A": 0.8, "neighbours_A": {"Mo": [1.95, 1.99, 2.19, 2.25, 2.31]}, "next_atom_beyond_those_A": 2.78, "Voronoi_volume_A3": 11.6, "Bader_charge_e": -1.38}, "top_over_its_two_ends_eV": {"r²SCAN": [0.53, 0.43]}, "top_over_the_lowest_form_eV": {"r²SCAN": 1.93}}, {"hop": 8, "between_forms": ["D", "G"], "atoms_that_move_A": [["C", 2.15]], "C_at_the_top": {"height_A": 0.79, "neighbours_A": {"Mo": [1.95, 1.99, 2.2, 2.25, 2.3]}, "next_atom_beyond_those_A": 2.79, "Voronoi_volume_A3": 11.6, "Bader_charge_e": -1.38}, "top_over_its_two_ends_eV": {"r²SCAN": [0.59, 0.43]}, "top_over_the_lowest_form_eV": {"r²SCAN": 1.97}}], "lowest_route_along_[1-10]": {"hops_in_a_repeat": 4, "repeat_A": {"[1-10]": 4.46, "[11-2]": 0.0}, "highest_hop": 7, "migration_barrier_eV": {"r²SCAN": 1.93, "PBEsol": 2.07, "RPBE": 1.87}}, "lowest_route_along_[11-2]": {"hops_in_a_repeat": 4, "repeat_A": {"[1-10]": 2.23, "[11-2]": 3.86}, "highest_hop": 8, "migration_barrier_eV": {"r²SCAN": 1.97, "PBEsol": 2.11, "RPBE": 1.91}}}], "result": {"in the perfect crystal": {"carried_in_r²SCAN_by": "C as an interstitial", "activation_energy_eV": {"r²SCAN": 1.32, "PBEsol": 1.33, "RPBE": 1.24}}, "along [1-10]": {"carried_in_r²SCAN_by": "C as an interstitial", "activation_energy_eV": {"r²SCAN": 1.93, "PBEsol": 2.07, "RPBE": 1.87}}, "along [11-2]": {"carried_in_r²SCAN_by": "C as an interstitial", "activation_energy_eV": {"r²SCAN": 1.97, "PBEsol": 2.11, "RPBE": 1.91}}, "segregation_energy_eV_negative_if_bound": {"r²SCAN": -2.43, "PBEsol": -2.4, "RPBE": -2.22}, "easiest_top_over_the_lowest_state_in_the_perfect_crystal_eV": {"r²SCAN": -0.5, "PBEsol": -0.33, "RPBE": -0.35}, "easiest_direction_less_the_perfect_crystal_eV": {"r²SCAN": 0.61, "PBEsol": 0.74, "RPBE": 0.63}, "agreement": "The methods agree on the sign. In r²SCAN, PBEsol and RPBE the activation energy is higher along the boundary. They span 0.13 eV, or 18% of the largest.", "with_the_segregation_energy_counted": {"about": "That difference plus the segregation energy is the change in the activation energy of the flux of C, while it's dilute and in equilibrium with the perfect crystal. A strongly bound one soon fills its sites, and then gains less.", "easiest_direction_less_the_perfect_crystal_eV": {"r²SCAN": -1.82, "PBEsol": -1.67, "RPBE": -1.59}, "agreement": "The methods agree on the sign. In r²SCAN, PBEsol and RPBE that flux has a lower activation energy along the boundary. They span 0.23 eV, or 13% of the largest."}, "second_code": "On the same structures and the relaxations' k-points, r²SCAN gives the easiest route a migration barrier of 1.93 eV in our DFT code and 1.94 eV in VASP, 0% apart.", "log10_rates": {"about": "The common logarithm of (kT/h) exp(−E/kT), per second, with that activation energy as E. The prefactor is assumed, and entropies and correlation are left out, so it may be off by a few powers of ten.", "at_100_C": {"easiest direction": {"r²SCAN": -13.2, "PBEsol": -15.1, "RPBE": -12.4, "spread": 2.7}, "perfect crystal": {"r²SCAN": -4.9, "PBEsol": -5.1, "RPBE": -3.9, "spread": 1.2}}, "at_400_C": {"easiest direction": {"r²SCAN": -1.3, "PBEsol": -2.4, "RPBE": -0.9, "spread": 1.5}, "perfect crystal": {"r²SCAN": 3.3, "PBEsol": 3.2, "RPBE": 3.9, "spread": 0.7}}}}, "structures": {"of": "C as an interstitial, at the boundary, relaxed in r²SCAN", "cell_A": [[8.9117, 0.0, 0.0], [4.4559, 7.7178, 0.0], [0.0, 0.0, 27.8113]], "boundary_at_z_A": 13.91, "symbols": "Mo Mo Mo Mo Mo Mo Mo Mo Mo Mo Mo Mo Mo Mo Mo Mo Mo Mo Mo Mo Mo Mo Mo Mo Mo Mo Mo Mo Mo Mo Mo Mo Mo Mo Mo Mo Mo Mo Mo Mo Mo Mo Mo Mo Mo Mo Mo Mo Mo Mo Mo Mo Mo Mo Mo Mo Mo Mo Mo Mo Mo Mo Mo Mo Mo Mo Mo Mo Mo Mo Mo Mo Mo Mo Mo Mo Mo Mo Mo Mo Mo Mo Mo Mo Mo Mo Mo Mo Mo Mo Mo Mo Mo Mo Mo Mo Mo Mo Mo Mo Mo Mo Mo Mo Mo Mo Mo Mo Mo Mo Mo Mo Mo Mo Mo Mo Mo Mo Mo Mo C", "lowest_form_A": [[3.34, 1.93, 0.01], [1.06, 0.78, 1.22], [5.52, 3.34, 1.92], [5.62, 3.09, 25.91], [1.17, 0.51, 26.6], [5.57, 5.79, 0.01], [3.29, 4.64, 1.22], [7.74, 7.2, 1.92], [7.85, 6.95, 25.91], [3.4, 4.37, 26.6], [7.8, 1.93, 0.01], [5.51, 0.78, 1.22], [9.97, 3.34, 1.92], [10.08, 3.09, 25.91], [5.63, 0.51, 26.6], [10.03, 5.79, 0.01], [7.74, 4.64, 1.22], [12.2, 7.2, 1.92], [12.31, 6.95, 25.91], [7.85, 4.37, 26.6], [3.29, 2.06, 2.85], [1.07, 0.76, 3.78], [5.52, 3.33, 4.67], [3.3, 2.04, 5.57], [1.07, 0.75, 6.49], [5.53, 3.32, 7.4], [3.3, 2.02, 8.32], [1.08, 0.73, 9.22], [5.54, 3.29, 10.09], [3.31, 2.01, 11.05], [1.08, 0.71, 11.97], [5.55, 3.38, 12.66], [3.43, 1.84, 13.92], [5.59, 3.3, 15.21], [1.14, 0.57, 15.86], [3.37, 1.85, 16.79], [5.6, 3.13, 17.74], [1.15, 0.56, 18.6], [3.38, 1.84, 19.51], [5.61, 3.12, 20.43], [1.16, 0.54, 21.33], [3.39, 1.82, 22.25], [5.62, 3.1, 23.15], [1.16, 0.53, 24.04], [3.4, 1.8, 24.97], [5.52, 5.91, 2.86], [3.29, 4.62, 3.78], [7.75, 7.19, 4.67], [5.52, 5.9, 5.57], [3.3, 4.6, 6.49], [7.76, 7.17, 7.4], [5.53, 5.89, 8.32], [3.31, 4.58, 9.22], [7.78, 7.15, 10.1], [5.54, 5.88, 11.03], [3.31, 4.56, 11.98], [7.75, 7.1, 12.68], [5.57, 5.81, 13.92], [7.82, 6.96, 15.13], [3.35, 4.43, 15.85], [5.6, 5.75, 16.8], [7.85, 6.99, 17.71], [3.38, 4.41, 18.6], [5.61, 5.71, 19.51], [7.84, 6.98, 20.42], [3.39, 4.4, 21.33], [5.62, 5.68, 22.25], [7.85, 6.96, 23.15], [3.39, 4.39, 24.04], [5.62, 5.66, 24.97], [7.74, 2.06, 2.85], [5.52, 0.76, 3.78], [9.98, 3.33, 4.67], [7.75, 2.04, 5.57], [5.53, 0.74, 6.49], [9.98, 3.32, 7.4], [7.76, 2.02, 8.31], [5.53, 0.73, 9.21], [9.99, 3.29, 10.11], [7.77, 2.01, 11.04], [5.54, 0.71, 12.0], [9.99, 3.26, 12.69], [7.71, 1.84, 13.91], [10.05, 3.11, 15.13], [5.59, 0.6, 15.79], [7.83, 1.86, 16.78], [10.06, 3.13, 17.72], [5.61, 0.55, 18.61], [7.84, 1.84, 19.51], [10.07, 3.12, 20.42], [5.61, 0.54, 21.33], [7.84, 1.82, 22.25], [10.07, 3.1, 23.15], [5.62, 0.53, 24.04], [7.85, 1.8, 24.97], [9.97, 5.92, 2.85], [7.75, 4.62, 3.78], [12.2, 7.19, 4.67], [9.98, 5.9, 5.57], [7.75, 4.61, 6.49], [12.21, 7.17, 7.4], [9.99, 5.88, 8.31], [7.76, 4.59, 9.22], [12.2, 7.15, 10.1], [9.99, 5.84, 11.04], [7.78, 4.56, 11.97], [12.24, 7.09, 12.68], [10.02, 5.75, 13.91], [12.28, 6.97, 15.13], [7.85, 4.43, 15.85], [10.06, 5.69, 16.78], [12.27, 7.0, 17.71], [7.83, 4.41, 18.6], [10.06, 5.7, 19.51], [12.3, 6.98, 20.42], [7.84, 4.4, 21.33], [10.07, 5.68, 22.25], [12.3, 6.96, 23.15], [7.85, 4.39, 24.04], [10.08, 5.66, 24.97], [5.57, 1.61, 13.91]], "top_of_the_easiest_route_A": [[3.34, 1.93, 0.01], [1.06, 0.78, 1.22], [5.52, 3.34, 1.92], [5.62, 3.09, 25.91], [1.17, 0.51, 26.6], [5.57, 5.79, 0.01], [3.29, 4.64, 1.22], [7.74, 7.2, 1.92], [7.85, 6.95, 25.91], [3.4, 4.37, 26.6], [7.8, 1.93, 0.01], [5.51, 0.78, 1.22], [9.97, 3.34, 1.92], [10.08, 3.09, 25.91], [5.63, 0.51, 26.6], [10.03, 5.79, 0.01], [7.74, 4.64, 1.22], [12.2, 7.2, 1.92], [12.31, 6.95, 25.91], [7.85, 4.37, 26.6], [3.29, 2.08, 2.85], [1.07, 0.8, 3.79], [5.53, 3.38, 4.67], [3.3, 2.11, 5.57], [1.08, 0.83, 6.49], [5.53, 3.41, 7.4], [3.31, 2.14, 8.31], [1.09, 0.86, 9.22], [5.56, 3.43, 10.08], [3.32, 2.17, 10.99], [1.08, 0.87, 11.96], [5.62, 3.44, 12.66], [3.38, 2.47, 13.73], [5.64, 3.04, 15.12], [1.11, 0.4, 15.87], [3.39, 1.66, 16.69], [5.59, 3.0, 17.72], [1.16, 0.43, 18.59], [3.38, 1.72, 19.52], [5.61, 3.02, 20.42], [1.15, 0.45, 21.34], [3.39, 1.75, 22.25], [5.62, 3.04, 23.15], [1.16, 0.49, 24.04], [3.4, 1.78, 24.97], [5.52, 5.94, 2.85], [3.3, 4.66, 3.79], [7.75, 7.24, 4.67], [5.53, 5.96, 5.58], [3.3, 4.69, 6.49], [7.76, 7.28, 7.4], [5.54, 6.0, 8.31], [3.31, 4.73, 9.21], [7.77, 7.29, 10.12], [5.58, 6.03, 11.06], [3.32, 4.76, 11.88], [7.79, 7.42, 12.76], [5.51, 5.74, 13.93], [7.82, 6.61, 15.16], [3.37, 4.31, 15.9], [5.59, 5.56, 16.81], [7.83, 6.83, 17.75], [3.38, 4.27, 18.6], [5.6, 5.58, 19.52], [7.84, 6.88, 20.43], [3.38, 4.32, 21.33], [5.61, 5.61, 22.25], [7.84, 6.9, 23.16], [3.39, 4.35, 24.04], [5.62, 5.64, 24.97], [7.75, 2.08, 2.85], [5.52, 0.8, 3.78], [9.98, 3.38, 4.67], [7.76, 2.11, 5.57], [5.53, 0.83, 6.49], [9.99, 3.41, 7.4], [7.77, 2.14, 8.3], [5.54, 0.86, 9.22], [9.98, 3.43, 10.09], [7.78, 2.15, 11.02], [5.56, 0.86, 11.96], [9.97, 3.44, 12.68], [7.81, 1.9, 13.9], [10.02, 3.0, 15.14], [5.59, 0.43, 15.78], [7.81, 1.7, 16.8], [10.07, 2.99, 17.73], [5.58, 0.44, 18.59], [7.83, 1.73, 19.51], [10.06, 3.02, 20.42], [5.61, 0.45, 21.33], [7.84, 1.75, 22.25], [10.07, 3.04, 23.16], [5.62, 0.49, 24.04], [7.85, 1.78, 24.97], [9.97, 5.94, 2.85], [7.75, 4.66, 3.78], [12.21, 7.24, 4.67], [9.98, 5.97, 5.58], [7.76, 4.69, 6.49], [12.22, 7.27, 7.4], [9.99, 6.0, 8.31], [7.77, 4.72, 9.22], [12.23, 7.3, 10.09], [9.97, 6.03, 11.06], [7.78, 4.76, 12.03], [12.23, 7.27, 12.69], [10.07, 5.76, 13.93], [12.27, 6.87, 15.13], [7.84, 4.19, 15.88], [10.06, 5.56, 16.8], [12.27, 6.88, 17.72], [7.83, 4.28, 18.62], [10.06, 5.58, 19.51], [12.29, 6.88, 20.42], [7.84, 4.31, 21.34], [10.07, 5.61, 22.25], [12.3, 6.9, 23.16], [7.84, 4.35, 24.04], [10.08, 5.64, 24.97], [3.06, 0.81, 14.7]]}, "run_times": ["search for forms and paths on the learned potential PET-MAD, 10 runs (120 to 129 atoms): 3 to 359 s each on 8 vCPUs (AMD EPYC, Intel Xeon).", "search for forms and paths on the learned potential PET-MAD (121 atoms): 2,011 s on 16 vCPUs (AMD EPYC).", "r²SCAN relaxations of forms, paths and saddles in our DFT code, 19 runs (120 to 129 atoms): 424 to 2,784 s each on 8 vCPUs (AMD EPYC, Intel Xeon).", "r²SCAN single point, with a search for lower electronic states, in our DFT code, 19 runs (120 to 129 atoms): 32 to 53 s each on one H100.", "PBEsol stresses of the perfect crystal, for its lattice, in our DFT code (1 atoms): 5 s on 16 vCPUs (AMD EPYC).", "PBEsol single point, with a search for lower electronic states, in our DFT code, 8 runs (120 to 129 atoms): 21 to 29 s each on one H100.", "RPBE stresses of the perfect crystal, for its lattice, in our DFT code (1 atoms): 4 s on 16 vCPUs (AMD EPYC).", "RPBE single point, with a search for lower electronic states, in our DFT code, 8 runs (120 to 129 atoms): 18 to 32 s each on one H100.", "r²SCAN single point, with a search for lower electronic states, in our DFT code, 2 runs (120 to 128 atoms): 265 to 537 s each on 16 vCPUs (AMD EPYC).", "PBEsol single point, with a search for lower electronic states, in our DFT code, 2 runs (120 to 128 atoms): 19 to 24 s each on one H200.", "RPBE single point, with a search for lower electronic states, in our DFT code, 2 runs (120 to 128 atoms): 18 to 21 s each on one H200."]}